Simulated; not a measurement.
{"formula": "RaMgPH", "space_group": "P3m1", "property": "effective masses", "method": {"name": "r²SCAN without spin–orbit coupling or phonons, as the bare bands' conductivity masses, averaged over each edge's carriers at 300 K", "program": "The DFT code and BoltzTraP2 26.3.1", "known_error": "In our tests against HSE06 with spin–orbit coupling, r²SCAN's mean masses were 8% off for the electrons of 12 semiconductors and 13% off for the holes of nine, which were mostly too light."}, "notes": ["A carrier's mass is the harmonic mean over directions.", "The distance to the next band is the least at one k-point, among the states within 0.1 eV of the edge.", "Coordinates of k are in the reciprocal axes of the conventional cell.", "The remaining notes are on the crystal's structure and ground state.", "Nearly all the compounds of Ra from which the hull is built are copies of like elements' compounds, so a missing competing phase is likelier than usual.", "The gap in r²SCAN is typically 20 to 30% too narrow, by our tests."], "values": {"electron_mass_mₑ": 0.43, "electron_masses_by_direction_mₑ": {"in the ab plane": 0.37, "along c": 0.63}, "electron_density_of_states_mass_mₑ": 1.5, "effective_density_of_conduction_states_at_300_K_per_cm3": 4.8e+19, "conduction_bottom_at": "near k = (0.44, 0, 0.21)", "distance_to_the_next_conduction_band_eV": 1.31, "hole_mass_mₑ": 1.1, "hole_masses_by_direction_mₑ": {"in the ab plane": 0.87, "along c": 2.9}, "hole_density_of_states_mass_mₑ": 1.1, "effective_density_of_valence_states_at_300_K_per_cm3": 3e+19, "valence_top_at": "A", "distance_to_the_next_valence_band_eV": 0.07}, "structure": {"cell": {"a": 4.468, "c": 5.3}, "sites": [["Ra", "1a", 0, 0, 0], ["Mg", "1b", "1/3", "2/3", 0.471], ["P", "1c", "2/3", "1/3", 0.5482], ["H", "1b", "1/3", "2/3", 0.112]], "relaxed_in": "r²SCAN", "starting_structure": "a guess, made by putting other elements into another crystal's structure, with its cell estimated from like compounds, by learned potentials and a fit to DFT's volumes"}, "ground_state": {"method": "r²SCAN", "program": "dft", "energy_above_hull_meV_per_atom": 0, "magnetic_order": "none"}, "run_times": {"this_property": ["r²SCAN single point with band energies, 6 runs (4 atoms, 5×5×5 k-mesh): from 3 s (bands at 1 k-point) to 24 s (bands at 275 k-points) on 4 vCPUs (Intel Xeon), summing to 75 s.", "BoltzTraP2, band interpolation and Boltzmann transport (4 atoms, 4 bands, 567 irreducible k-points): 10 s on 4 vCPUs (Intel Xeon).", "Together these used 5.7 vCPU-minutes."]}}